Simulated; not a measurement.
{"subject": "a clean grain boundary", "material": "HfN (rock salt)", "boundary": "Σ5 (210)[001] symmetric tilt boundary", "method": "Plane-wave PAW DFT in our DFT code, at 0 K, without vibrations or spin–orbit coupling. The cell is a periodic bicrystal of 52 atoms, with two equivalent boundaries about 14 Å apart. r²SCAN relaxed its atoms (to 0.01 eV/Å, from a shaken start in place of the program's test for saddles) and its third vector, with the other two held at r²SCAN's bulk lattice. The boundary's energy is the bicrystal's excess over the perfect crystal, on the same k-points in the plane. The work of separation is the energy to part one boundary into two faces in the same repeat, so it has no plastic work and no larger reconstruction. The faces are as the cut leaves them, and may keep part of the boundary. r²SCAN relaxed the faces on a coarser mesh, and their energy is on the bicrystal's. The values in PBEsol and RPBE are single points on r²SCAN's structures, scaled evenly to each method's own bulk volume. The bicrystal's mesh has 150 k-points, a Gaussian smearing of 0.15 eV is extrapolated to none, and the smooth cutoff's middle is 510 eV in r²SCAN, 480 eV in PBEsol and 480 eV in RPBE. The search for lower electronic states was on for these energies.", "search": "Potentials only proposed the structures. 1,380 trials, many with annealing, varied the grains' slide and the boundary's number of atoms, in repeats of up to 2 coincidence cells, at the crystal's own composition. Most ran on the learned potential NEP89, and the learned potential PET-MAD ranked the best. The first two searches, which were independent, ended on the same energy. r²SCAN relaxed 5 candidates, and this is the lowest that ended soundly, or the simplest within 0.003 J/m² plus 0.7% of it. The cut is the weakest that the potential found among 28 flat and wavy ones.", "lab_check": "Our energies of conducting compounds' boundaries have no lab check, as we found no usable measurement.", "our_tests": "These are of samples from all our crystals. Of 62 boundaries searched again, about three times as long and from other seeds, 4 fell by 3 to 5% in energy and no other by over 1%. In 30, grains 1.7 times as thick changed the energy by 1.3% on average (at most 6.5%), and the excess volume by 0.03 Å (10% of its mean). Relaxing 13 again, with no symmetry and the program's own tolerances and test for saddles, left 12 within 0.5%, while one grain of the other transformed. On six, VASP's r²SCAN was within 3% of our DFT code's in the work of separation, and in the energy within 4%, or 0.003 J/m² for a twin of 0.02.", "doubts": ["Its work of separation is an upper bound, as a larger repeat or a further search may find a weaker cut."], "geometry": {"relation": "The upper grain is the lower one turned by 180° about the boundary's normal.", "disorientation_deg": 36.9, "lower_grain's_directions": {"x": "[001]", "y": "[1-20]"}, "r²SCAN_lattice_constants_A": [4.525, 4.525, 4.525], "in_series": ["symmetric tilt about [001], at 53.1° (the tilt angle, which is 0° on (100))", "symmetric tilt about [11-2], at 101.5° (the tilt angle, which is 0° on (1-10))", "the misorientation of the (310) twin, on other planes through [001], at 45.0° (the plane's inclination to (310))"]}, "boundary_energy_J_m2": {"r²SCAN": 1.779, "PBEsol": 1.952, "RPBE": 1.572}, "work_of_separation_J_m2": {"r²SCAN": 2.78, "PBEsol": 2.94, "RPBE": 2.14}, "agreement": "The methods agree on the sign of the boundary's energy, and span 21% of r²SCAN's value. The methods agree on the sign of the work of separation, and span 29% of r²SCAN's value.", "r²SCAN_plain_faces": {"about": "r²SCAN relaxed the perfect crystal's slab, 14 Å thick or more and in its smallest repeat, at the flat cut on this plane that the potential found weakest. Where the grains' planes differ, it's the mean of their two slabs. The work to those faces is the work of that cleaving less the boundary's energy.", "work_of_cleaving_the_perfect_crystal_J_m2": 4.58, "work_of_separation_to_those_faces_J_m2": 2.8}, "r²SCAN_form": {"about": "A bond joins unlike atoms within 2.83 Å, so any between like atoms go uncounted. An atom is disturbed if its nearest shells, of twelve or more atoms, lie, as a root mean square, over a tenth of the shortest bond from their places in either grain. A hole's radius is the distance from its middle to the nearest nucleus. Counts are for one boundary.", "excess_volume_A3_per_A2": 0.48, "repeat_in_coincidence_cells": 1, "repeat's_area_A2": 22.9, "the_boundary's_plane_is": "a mirror", "disturbed_atoms_per_nm2": 43.7, "net_bonds_missing_per_nm2": 8.7, "bonds_cut_in_separation_per_nm2": 17.5, "shortest_distances_A": {"bicrystal": {"Hf–Hf": 2.87, "Hf–N": 2.15, "N–N": 2.82}, "bulk": {"Hf–Hf": 3.2, "Hf–N": 2.26, "N–N": 3.2}}, "roomiest_hole's_radius_A": {"bicrystal": 2.23, "bulk": 1.96}}, "r²SCAN_sites": {"about": "The 8 most disturbed of the boundary's unlike sites, and then the bulk's.", "columns": ["element", "height_over_the_boundary_A", "in_each_repeat", "bonds", "shortest_bond_A", "mean_bond_A", "voronoi_volume_A3", "bader_charge_e"], "rows": [["N", 0.0, 1, 6, 2.26, 2.35, 13.4, -1.98], ["Hf", 0.0, 1, 6, 2.23, 2.33, 13.2, 2.04], ["Hf", 1.44, 2, 5, 2.15, 2.24, 13.1, 1.68], ["N", 1.41, 2, 5, 2.16, 2.22, 12.6, -1.88], ["Hf", 2.08, 2, 6, 2.16, 2.3, 12.2, 2.12], ["N", 2.18, 2, 6, 2.15, 2.29, 12.1, -2.0], ["Hf", 3.29, 2, 6, 2.16, 2.24, 11.2, 2.09], ["N", 3.28, 2, 6, 2.17, 2.25, 11.4, -2.0], ["Hf", "bulk", null, 6, 2.26, 2.26, 11.6, 2.02], ["N", "bulk", null, 6, 2.26, 2.26, 11.6, -2.02]]}, "r²SCAN_other_forms": [{"repeat_in_coincidence_cells": 1, "boundary_energy_J_m2": 1.77, "excess_volume_A3_per_A2": 1.09}, {"repeat_in_coincidence_cells": 2, "boundary_energy_J_m2": 1.915, "excess_volume_A3_per_A2": 0.78}], "r²SCAN_structure": {"about": "The relaxed bicrystal, in Cartesian Å. One boundary lies at z = 13.64, and the other at about 0.", "cell": [[4.525, 0.0, 0.0], [-2.263, 5.059, 0.0], [0.0, 0.0, 27.278]], "atoms": ["N 1.13 2.79 0.00", "Hf -1.13 2.72 0.00", "N 3.39 1.00 1.41", "Hf 1.13 0.91 1.44", "Hf 1.13 4.01 2.08", "N -1.13 3.95 2.18", "N 1.13 2.06 3.28", "Hf 3.39 2.06 3.29", "N 1.13 5.04 4.26", "Hf -1.13 5.04 4.30", "Hf 1.13 3.02 5.28", "N -1.13 3.02 5.33", "N 1.13 1.01 6.33", "Hf 3.39 1.01 6.34", "Hf -1.13 4.05 7.30", "N 1.13 4.05 7.30", "N 3.39 2.04 8.31", "Hf 1.13 2.04 8.36", "Hf 3.39 0.02 9.34", "N 1.13 0.02 9.38", "Hf -1.13 3.00 10.35", "N 1.13 3.00 10.36", "N 3.39 1.10 11.46", "Hf 1.13 1.05 11.56", "Hf 1.13 4.15 12.20", "N -1.13 4.06 12.23", "N 1.13 2.27 13.64", "Hf 3.39 2.34 13.64", "N -1.13 4.06 15.05", "Hf 1.13 4.15 15.07", "Hf 1.13 1.05 15.72", "N 3.39 1.10 15.82", "N 1.13 3.00 16.92", "Hf -1.13 3.00 16.93", "N 1.13 0.02 17.90", "Hf 3.39 0.02 17.94", "Hf 1.13 2.04 18.92", "N 3.39 2.04 18.97", "N 1.13 4.05 19.97", "Hf -1.13 4.05 19.98", "Hf 3.39 1.01 20.94", "N 1.13 1.01 20.94", "N -1.13 3.02 21.95", "Hf 1.13 3.02 22.00", "Hf -1.13 5.04 22.98", "N 1.13 5.04 23.02", "Hf 3.39 2.06 23.99", "N 1.13 2.06 24.00", "N -1.13 3.95 25.10", "Hf 1.13 4.01 25.20", "Hf 1.13 0.91 25.84", "N 3.39 1.00 25.87"]}, "notes_on_the_results": {"doubts": ["In r²SCAN, PBEsol and RPBE the cleaved cell is spin-polarised."]}, "run_times": ["search for the boundary's low forms, on the learned potential NEP89 (in LAMMPS) and the learned potential PET-MAD, 2 runs: 315 to 775 s each on 16 vCPUs (AMD EPYC).", "r²SCAN relaxation of the bulk, in our DFT code (2 atoms): 20 s on 16 vCPUs (AMD EPYC).", "r²SCAN relaxation of one form of the boundary, with single points of it and of the perfect crystal, in our DFT code, 5 runs (48 to 100 atoms): 183 to 1,277 s each on 16 vCPUs (AMD EPYC 9755, AMD EPYC 9R45, Intel Xeon, Intel Xeon 6975P-C).", "r²SCAN single points of the bicrystal and the perfect crystal, in our DFT code (52 atoms): 1,216 s on 16 vCPUs (Intel Xeon).", "search for the weakest cut, on the learned potential PET-MAD (52 atoms): 85 s on 16 vCPUs (AMD EPYC).", "r²SCAN relaxation and single point of the cleaved cell, in our DFT code (52 atoms): 7,163 s on 16 vCPUs (Intel Xeon).", "PBEsol relaxation of the bulk, in our DFT code (2 atoms): 17 s on 16 vCPUs (AMD EPYC).", "PBEsol single points of the bicrystal and the perfect crystal, in our DFT code (52 atoms): 18 s on one H100.", "PBEsol single point of the cleaved cell, in our DFT code (52 atoms): 39 s on one H100.", "RPBE relaxation of the bulk, in our DFT code (2 atoms): 18 s on 16 vCPUs (AMD EPYC).", "RPBE single points of the bicrystal and the perfect crystal, in our DFT code (52 atoms): 29 s on one H100.", "RPBE single point of the cleaved cell, in our DFT code (52 atoms): 36 s on one H100.", "r²SCAN single points of the bicrystal and the perfect crystal, in our DFT code, 2 runs (48 to 100 atoms): 58 to 59 s each on one H100.", "search for the perfect crystal's weakest flat cut, on the learned potential PET-MAD (28 atoms): 20 s on 8 vCPUs (Intel Xeon).", "r²SCAN relaxation and single point of the cleaved cell, in our DFT code (28 atoms): 82 s on one H100."]}